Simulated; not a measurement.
{"film": "amorphous In–Ga oxide (In:Ga = 1:1)", "defect": "an oxygen vacancy", "series": "Oxygen vacancies in amorphous In–Ga oxide (In:Ga = 1:1), from site to site", "method": "Plane-wave PAW DFT in our DFT code, at the one k-point (¼, ¼, ¼) and at the film's own fixed lattice. r²SCAN found the structures, with the middle of a smooth cutoff at 330 eV in the searches and then at 540 eV. HSE06, DD-PBE0 and HISS are single points at those structures, at 510 eV. DD-PBE0 has 1/ε∞ = 0.275 of exact exchange, by the film's calculated ε∞, and HISS is a double range-separated hybrid. An even number of electrons was relaxed without spin, and then tested for a lower magnetic state in r²SCAN, but in the hybrids only at saddles with a narrow gap. \"HSE06, relaxed\" is no single point, but has each structure converged again in HSE06. At each charge DFT relaxed starting structures about the site, and for a full shell that stayed there a learned potential proposed more. The lowest form at the site was taken, which needn't be the lowest in the cell. Where hops were searched, it then settled, step by step, into any lower minimum that it reaches with its electrons kept, either over less than 0.2 eV or, if that minimum is no hop away, by a way no higher than its lowest hop. Values are for the settled form unless they say otherwise. A vacancy lies at that O site of the perfect film which is left over when all O are matched to those by the least movement, so it can move while trapped electrons stay on some of the same metals. An ionised one often settles at another site, and its main level then includes that move. Annealing, which wasn't done, would let an ionised one find lower sites and the glass close up further about it, and so raise its levels. A hop moves an O or H by over 1.5 Å to another site, or changes what an H is bonded to. It keeps any trapped electrons at every minimum and saddle on its way, and in r²SCAN has a barrier back of at least 0.15 eV. Its barrier is r²SCAN's highest saddle over the start, with no zero-point energy or correction for images. Where it has several, those within 0.1 eV of that one were tested too, and some lower ones, as where its prefactor is large. Its rate adds the waiting time over any of them that lengthens the wait by a quarter or more in some method. An untested one may still be the slowest. A rate is along that one way, and counts no time in any minimum but the start. A hop's end may fall further. A single hop may be undone, so these aren't the activation energies of diffusion. Climbing-image nudged elastic bands (NEBs) ran towards the likeliest neighbouring minima. A saddle was sought at each hump, and any that converged was relaxed down both sides, until saddles, or NEBs with no hump, joined the two ends, or a few rounds had run. The lowest hops found are given, with each sort of end in turn. Rates are from harmonic transition-state theory with quantum modes and no thermal expansion, times Skodje and Truhlar's tunnelling factor for a parabolic barrier. A prefactor is one saddle's rate divided by exp(−barrier/kT), so it includes the zero-point energy, which the barrier leaves out. Every method's rate has r²SCAN's prefactor, in which any other mode within 15 cm⁻¹ of zero counts as 15. The modes are the whole cell's, at the lower cutoff. Structures and charges are r²SCAN's. In, Ga and Zn count as bonded to O within 2.65, 2.35 and 2.5 Å, and to H within 2.45, 2.2 and 2.25. A bond to O is broken or made if it passes that by 0.15 Å on both sides. Coordinates are in Å from the O, the vacant site, the H or the middle of two H.", "film's_making": "The film is modelled by 8 cubic, periodic and stoichiometric cells of 180 atoms, with no surface and no hydrogen of their own. A learned potential cooled each from a melt, at 10 K/ps from 1,900 to 700 K, at no pressure. r²SCAN relaxed the cells to zero pressure, though a cube keeps a shear stress of about 1 GPa, and aged them: it put a vacancy (neutral, and +2) or a proton at each O, or a hydride beside each metal atom, relaxed, undid that and relaxed again, and kept any form that was over 0.04 eV lower with no O–O or metal–metal bond. A wider search can still find lower ones. A sputtered or ALD film isn't made so, and its structure may differ.", "known_errors": "At 34 sites r²SCAN's search was repeated with twice the effort and another seed. Of their 50 lowest barriers, 37 stayed within 0.05 eV. The rest moved by a median of 24%, and three several-fold, mostly as the defect began in another form. At the full cutoff and with opposite finite differences, 12 hops' r²SCAN prefactors moved by 0.08 of a decade (root mean square; 20%), but the harmonic approximation itself wasn't tested. Converged again in cells eight times as large, in r²SCAN at the lower cutoff, 61 barriers moved by 0.10 eV (root mean square; 12% of their mean), and most where the defect rearranges the film widely. Nine more had saddles whose filled level lay over r²SCAN's conduction edge or within 0.3 eV of it, and at least four of those ionised. Even with their electrons kept at the defect, the nine fell by 25% on average (17% in HSE06 at those structures), and two by over 75%. At the same structures, 31 r²SCAN barriers differed in VASP by 0.05 eV (root mean square; 6%). Against the RPA at the same structures, 36 barriers of defects with H were on average 12% lower in r²SCAN, and 7 to 8% in HSE06 and DD-PBE0, while HISS's scattered by 12%. For 24 of bare vacancies, the root mean square difference was 5% in HSE06 and DD-PBE0, 10% in r²SCAN and 14% in HISS. ", "lab_check": "We found no measured barrier or rate that is known to be this defect's, so these values are unchecked. Models of films' anneals and transistors' drift that were built on like calculations have missed their tests against measurements.", "cell": {"atoms": "In36 Ga36 O108", "side_Å": 13.31, "film's_density_g/cm³": 6.02}, "site": "cell 4, site 108 (InGa2), an O that was chosen at random, apart from its cell's others", "charges": [{"charge": "+2", "start": {"vacant_O_site_in_the_perfect_film,_which_isn't_the_chosen_one": {"its_metals_(and_how_many_O_each_has)": "In at 2.12 Å (6 O), In at 2.15 Å (5 O), In at 2.23 Å (7 O), In at 2.42 Å (6 O)", "Bader_charge_e": -1.27, "electron's_potential_energy_over_the_mean_at_O_eV": 0.1}}, "search": "12 relaxations at neighbouring places, 46 NEBs and 38 saddles", "hops": [{"hop": "the vacancy moves", "saddles_on_the_way": 1, "film's_change": {"furthest_move": "O by 1.83 Å", "move_over_0.5_Å": "7 O and 2 In", "bonds_broken": "3 In–O and 1 Ga–O", "bonds_made": "5 In–O"}, "saddle": {"its_unstable_mode_moves_most": "O", "moving_O's_metals": "In at 2.00 Å (4 O), In at 2.05 Å (6 O)", "atoms_within_3.5_Å_of_the_moving_O_xyz": "O 0.00 0.00 0.00; In -0.12 1.82 -0.82; In 1.28 -1.11 1.15; O 1.64 1.43 -2.11; O -0.21 -2.59 1.58; O 2.05 -2.13 -0.79; O 0.81 0.03 2.97; O -1.72 1.33 -2.18; O 3.12 -0.06 0.59; Ga -0.64 1.15 2.96; In 0.58 -2.36 -2.22; In 2.97 -0.25 -1.55; O -2.04 -0.16 2.70; O 0.24 2.66 2.19", "imaginary_wavenumber_cm⁻¹": 81}, "end": {"metals_about_the_emptied_site": "In2Ga"}, "end_over_the_start_eV": {"r²SCAN": 0.42, "HSE06": 0.53, "DD-PBE0": 0.53, "HISS": 0.57}, "barrier_eV": {"r²SCAN": 0.66, "HSE06": 0.69, "DD-PBE0": 0.69, "HISS": 0.69, "HSE06, relaxed": 0.68}, "barrier's_range_across_methods": {"eV": 0.03, "percent_of_their_mean": 4}, "zero-point_change_eV": 0.0, "rates": {"100 °C": {"prefactor_THz": 40.0, "log10_of_the_rate_per_second": {"r²SCAN": 4.7, "HSE06": 4.3, "DD-PBE0": 4.3, "HISS": 4.3, "HSE06, relaxed": 4.4}, "range_in_decades": 0.4}, "250 °C": {"prefactor_THz": 45.0, "log10_of_the_rate_per_second": {"r²SCAN": 7.3, "HSE06": 7.0, "DD-PBE0": 7.0, "HISS": 7.0, "HSE06, relaxed": 7.1}, "range_in_decades": 0.3}, "400 °C": {"prefactor_THz": 47.0, "log10_of_the_rate_per_second": {"r²SCAN": 8.7, "HSE06": 8.5, "DD-PBE0": 8.5, "HISS": 8.5, "HSE06, relaxed": 8.6}, "range_in_decades": 0.2}}, "notes": ["At the end, relaxing in HSE06 led to another structure, with a move of 0.9 Å, so that has no value."]}, {"hop": "the vacancy moves", "saddles_on_the_way": 5, "at_the_highest": "a rearrangement on the way", "film's_change": {"furthest_move": "O by 2.88 Å", "move_over_0.5_Å": "10 O and 1 In", "bonds_broken": "6 In–O and 2 Ga–O", "bonds_made": "7 In–O and 1 Ga–O"}, "saddle": {"its_unstable_mode_moves_most": "O", "moving_O's_metals": "Ga at 1.80 Å (4 O), In at 2.10 Å (6 O), In at 2.20 Å (5 O)", "atoms_within_3.5_Å_of_the_moving_O_xyz": "O 0.00 0.00 0.00; Ga 0.07 1.03 1.48; In -1.48 -0.89 -1.20; In 1.81 -0.50 -1.13; O 0.35 -1.75 -1.92; O -0.45 2.57 0.63; In -0.16 2.37 -1.44; O 1.92 1.07 1.74; O -1.96 1.09 -1.89; O 2.34 1.43 -1.24; O -3.04 -0.48 0.19; O 2.61 -1.66 0.32; O -0.71 1.12 3.14", "imaginary_wavenumber_cm⁻¹": 92}, "end": {"metals_about_the_emptied_site": "In3Ga"}, "end_over_the_start_eV": {"r²SCAN": 0.73, "HSE06": 0.73, "DD-PBE0": 0.72, "HISS": 0.7, "HSE06, relaxed": 0.7}, "barrier_eV": {"r²SCAN": 1.16, "HSE06": 1.01, "DD-PBE0": 0.97, "HISS": 0.81, "HSE06, relaxed": 1.0}, "barrier's_range_across_methods": {"eV": 0.35, "percent_of_their_mean": 36}, "zero-point_change_eV": 0.06, "other_saddles_that_slow_it": [{"over_r²SCAN's_highest_eV": {"r²SCAN": -0.06, "HSE06": 0.03, "DD-PBE0": 0.06, "HISS": 0.16}, "imaginary_wavenumber_cm⁻¹": 110, "zero-point_change_eV": 0.03, "prefactor_THz": {"100 °C": 0.37, "250 °C": 0.42, "400 °C": 0.45}}], "rates": {"100 °C": {"prefactor_THz": 0.22, "log10_of_the_rate_per_second": {"r²SCAN": -4.4, "HSE06": -2.7, "DD-PBE0": -2.4, "HISS": -1.6, "HSE06, relaxed": -2.5}, "range_in_decades": 2.8}, "250 °C": {"prefactor_THz": 0.31, "log10_of_the_rate_per_second": {"r²SCAN": 0.2, "HSE06": 1.4, "DD-PBE0": 1.6, "HISS": 2.2, "HSE06, relaxed": 1.5}, "range_in_decades": 2.0}, "400 °C": {"prefactor_THz": 0.37, "log10_of_the_rate_per_second": {"r²SCAN": 2.8, "HSE06": 3.7, "DD-PBE0": 3.8, "HISS": 4.3, "HSE06, relaxed": 3.7}, "range_in_decades": 1.6}}, "notes": ["Its rates count the other saddle given too, while the barrier and the prefactor beside them are those of r²SCAN's highest alone. A height over it is from single points at both saddles, as the search left them, with spin tested only at a narrow gap. Relaxed HSE06 takes HSE06's."]}, {"hop": "the vacancy moves", "saddles_on_the_way": 2, "film's_change": {"furthest_move": "O by 1.73 Å", "move_over_0.5_Å": "16 O, 4 In and 4 Ga", "bonds_broken": "7 In–O and 2 Ga–O", "bonds_made": "6 In–O and 4 Ga–O"}, "saddle": {"its_unstable_mode_moves_most": "O", "moving_O's_metals": "In at 2.04 Å (4 O), In at 2.05 Å (6 O)", "atoms_within_3.5_Å_of_the_moving_O_xyz": "O 0.00 0.00 0.00; In -1.20 1.41 0.86; In 1.84 -0.88 0.20; O 1.00 -1.91 -1.81; In -0.60 -2.78 -0.62; O -2.82 0.76 -0.39; O 0.79 -2.69 0.93; O -1.93 0.05 2.37; Ga -0.34 1.46 -2.76; O 1.94 -0.70 2.41; In -0.03 -1.61 2.79; O -1.40 -0.10 -2.96; O 3.25 0.64 -0.10; Ga -2.79 -0.43 -1.75", "imaginary_wavenumber_cm⁻¹": 108}, "end": {"metals_about_the_emptied_site": "In3"}, "end_over_the_start_eV": {"r²SCAN": 0.59, "HSE06": 0.62, "DD-PBE0": 0.62, "HISS": 0.7, "HSE06, relaxed": 0.59}, "barrier_eV": {"r²SCAN": 1.39, "HSE06": 1.39, "DD-PBE0": 1.39, "HISS": 1.46, "HSE06, relaxed": 1.35}, "barrier's_range_across_methods": {"eV": 0.11, "percent_of_their_mean": 8}, "zero-point_change_eV": 0.02, "rates": {"100 °C": {"prefactor_THz": 22.0, "log10_of_the_rate_per_second": {"r²SCAN": -5.4, "HSE06": -5.4, "DD-PBE0": -5.4, "HISS": -6.4, "HSE06, relaxed": -4.9}, "range_in_decades": 1.5}, "250 °C": {"prefactor_THz": 27.0, "log10_of_the_rate_per_second": {"r²SCAN": 0.0, "HSE06": 0.0, "DD-PBE0": 0.0, "HISS": -0.7, "HSE06, relaxed": 0.4}, "range_in_decades": 1.0}, "400 °C": {"prefactor_THz": 29.0, "log10_of_the_rate_per_second": {"r²SCAN": 3.1, "HSE06": 3.1, "DD-PBE0": 3.1, "HISS": 2.5, "HSE06, relaxed": 3.3}, "range_in_decades": 0.8}}}]}, {"charge": "0", "start": {"vacant_O_site_in_the_perfect_film": {"its_metals_(and_how_many_O_each_has)": "Ga at 1.81 Å (5 O), Ga at 1.82 Å (4 O), In at 2.16 Å (6 O)", "Bader_charge_e": -1.3, "electron's_potential_energy_over_the_mean_at_O_eV": -0.06}, "trapped_electrons": {"of_the_highest_filled_level": "Ga with 3 O has 15% (and gains 0.74 e), Ga with 3 O has 11% (and gains 0.49 e)", "closest_of_those_metals": "Ga–Ga at 2.45 Å, against 2.99 in the perfect film"}}, "search": "13 relaxations at neighbouring places, 14 NEBs and 14 saddles", "ionising": "It can give electrons to the conduction band. In r²SCAN the lowest such way found has its top 1.08 eV over the start. That is only an upper bound, and has no rate, since the band lies well over its true edge at this k-point. That way is lower than any hop that was found at this charge, so in r²SCAN it would probably ionise first.", "hops": [{"hop": "the vacancy moves", "saddles_on_the_way": 1, "film's_change": {"furthest_move": "O by 3.07 Å", "move_over_0.5_Å": "2 O and 1 In", "bonds_broken": "4 In–O and 2 Ga–O", "bonds_made": "1 In–O and 3 Ga–O"}, "saddle": {"its_unstable_mode_moves_most": "O", "moving_O's_metals": "In at 2.18 Å (4 O), Ga at 2.19 Å (4 O), In at 2.22 Å (5 O)", "atoms_within_3.5_Å_of_the_moving_O_xyz": "O 0.00 0.00 0.00; In 1.90 -0.90 0.60; Ga 0.85 0.79 -1.85; In -0.85 1.86 0.86; Ga -1.51 -0.11 -1.99; O 2.51 0.13 -1.11; O 1.12 2.33 1.21; Ga -0.24 -1.39 2.51; O -2.70 0.98 0.66; O 1.26 -2.39 -1.56; O -2.75 -1.22 -1.19; O -1.65 -0.29 2.96; O 1.54 2.50 -1.72", "imaginary_wavenumber_cm⁻¹": 334}, "end": {"trapped_electrons": {"of_the_highest_filled_level": "Ga with 3 O has 21% (and gains 0.62 e), In with 3 O has 17% (and gains 0.55 e)", "closest_of_those_metals": "Ga–In at 2.63 Å, against 3.37 in the perfect film"}, "metals_about_the_emptied_site": "In3Ga"}, "end_over_the_start_eV": {"r²SCAN": 0.18, "HSE06": 0.16, "DD-PBE0": 0.18, "HISS": 0.22, "HSE06, relaxed": 0.17}, "barrier_eV": {"r²SCAN": 2.76, "HSE06": 3.0, "DD-PBE0": 3.12, "HISS": 3.5, "HSE06, relaxed": 3.0}, "barrier's_range_across_methods": {"eV": 0.74, "percent_of_their_mean": 24}, "zero-point_change_eV": -0.1, "rates": {"100 °C": {"prefactor_THz": 1400.0, "log10_of_the_rate_per_second": {"r²SCAN": -22.2, "HSE06": -25.3, "DD-PBE0": -27.0, "HISS": -32.1, "HSE06, relaxed": -25.4}, "range_in_decades": 10.0}, "250 °C": {"prefactor_THz": 970.0, "log10_of_the_rate_per_second": {"r²SCAN": -11.6, "HSE06": -13.9, "DD-PBE0": -15.1, "HISS": -18.7, "HSE06, relaxed": -13.9}, "range_in_decades": 7.1}, "400 °C": {"prefactor_THz": 830.0, "log10_of_the_rate_per_second": {"r²SCAN": -5.8, "HSE06": -7.5, "DD-PBE0": -8.4, "HISS": -11.3, "HSE06, relaxed": -7.6}, "range_in_decades": 5.5}}, "notes": ["At the saddle, in DD-PBE0 and HISS, two electrons are unpaired, though the structure was found without spin."]}]}], "note_on_the_runs": "A run of rough relaxations has up to four, with the time of all and the steps of the longest.", "run_times": ["rough r²SCAN relaxations of a search, in our DFT code, 7 runs (179 atoms): 58 to 515 s each on 8 vCPUs (AMD EPYC).", "rough r²SCAN bands, with their saddles and descents, in our DFT code, 60 runs (179 atoms): 127 to 2,231 s each on 8 vCPUs (AMD EPYC, Intel Xeon).", "r²SCAN saddle search and single point, in our DFT code, 5 runs (179 atoms): 389 to 872 s each on 8 vCPUs (AMD EPYC).", "single points in HSE06, DD-PBE0, HISS, with the search for lower states, in our DFT code, 8 runs (179 atoms): 41 to 274 s each on one H200.", "HSE06 saddle search and single point, in our DFT code, 4 runs (179 atoms): 30 to 38 s each on one H200.", "r²SCAN relaxation and single point, in our DFT code, 4 runs (179 atoms): 295 to 403 s each on 8 vCPUs (AMD EPYC).", "HSE06 relaxation and single point, in our DFT code, 4 runs (179 atoms): 21 to 30 s each on one H200.", "the whole cell's rough r²SCAN force constants, by finite differences, in our DFT code, 6 runs (179 atoms): 176 to 209 s each on one H200.", "the whole cell's rough r²SCAN force constants, by finite differences, in our DFT code (179 atoms): 227 s on one H100.", "single points in r²SCAN, HSE06, DD-PBE0, HISS, with the search for lower states, in our DFT code, 2 runs (179 atoms): 44 to 50 s each on one H100."]}